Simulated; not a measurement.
{"formula": "NaCePo2", "space_group": "R-3m", "property": "band gap", "method": {"name": "HSE06, without phonons or spin–orbit coupling", "program": "dft", "known_error": "We have no test on such magnets, and in our tests on 44 magnetic insulators of 3d metals HSE06 missed the measured gap by 0.7 eV on average."}, "notes": ["Whether the gap is direct is judged in the zone of the magnetic cell, which is twice as large as the crystal's primitive cell and folds its bands.", "Spin–orbit coupling, which is left out, splits a partly filled f shell, and may change this gap markedly.", "The remaining notes are on the crystal's structure and ground state.", "One compound that might be among its lowest competing phases, Ce₁₀Po₁₉ (structure by analogy, space group P4_2/n, with 58 atoms in its primitive cell), went uncalculated, so the energy above the hull may be too low.", "Nearly all the compounds of Po from which the hull is built are copies of like elements' compounds, so a missing competing phase is likelier than usual.", "r²SCAN leaves the 4f electron of trivalent Ce at the Fermi level, which can make an insulator a metal. A partly filled 4f shell has several states in r²SCAN, and a calculation can end in one that is up to 0.1 eV per atom above the lowest.", "r²SCAN+rVV10 can choose the wrong magnetic order, or give one to a crystal that really has none."], "values": {"band_gap_eV": 1.81, "gap_type": "indirect", "least_direct_gap_eV": 1.99, "band_gap_with_spin_orbit_eV": null}, "structure": {"cell": {"a": 4.669, "c": 22.701}, "sites": [["Na", "3a", 0, 0, 0], ["Ce", "3b", 0, 0, 0.5], ["Po", "6c", 0, 0, 0.2487]], "relaxed_in": "r²SCAN+rVV10", "starting_structure": "a guess, made by putting other elements into another crystal's structure, with its cell estimated from like compounds, by learned potentials and a fit to DFT's volumes"}, "ground_state": {"method": "r²SCAN+rVV10", "program": "dft", "energy_above_hull_meV_per_atom": 0, "band_gap_eV": 1.01, "band_gap_with_spin_orbit_eV": 0.92, "magnetic_order": "antiferromagnetic"}, "notes_on_the_results": {"notes": ["HSE06 with spin–orbit coupling isn't set up here for magnets. The change that the coupling makes in r²SCAN+rVV10 would leave a gap of 1.72 eV, but what it does to this partly filled shell there needn't hold in HSE06."]}, "run_times": {"this_property": ["HSE06 single point with band energies (8 atoms, 30 k-points, bands at 5 k-points, spin-polarised): 8.1 min on 16 vCPUs (Intel Xeon)."]}}